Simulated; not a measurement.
{"formula": "ScPd2Al4", "space_group": "Pnma", "property": "Bader charges", "method": {"name": "r²SCAN, with Bader's analysis of the density", "program": "our DFT code", "known_error": "In our tests on over 100 crystals, our DFT code's and VASP's mean charges of an element differed by 0.01 e in the median, and by about 0.3 e at most, in perchlorates, where our DFT code's match a calculation with all the electrons."}, "notes": ["Sites are numbered by element in the order of the structure's list, and are given only where an element's atoms differ by 0.05 e or more.", "A Bader charge is not an oxidation state: in a salt it's usually smaller, and in an alloy it also counts how the atoms share the space.", "Our own script averages the atoms' charges, and gives any maximum of the density on a bond between two like atoms of a non-metal or metalloid to those atoms.", "Electrons between the atoms, as in an electride, count as an atom's unless the density has a maximum there."], "structure": {"cell": {"a": 16.821, "b": 4.208, "c": 6.552}, "sites": [["Sc", "4c", 0.1414, 0.25, 0.0219], ["Pd", "4c", 0.2154, 0.25, 0.538], ["Pd", "4c", 0.4608, 0.25, 0.743], ["Al", "4c", 0.0681, 0.25, 0.486], ["Al", "4c", 0.3069, 0.25, 0.2398], ["Al", "4c", 0.3133, 0.25, 0.8289], ["Al", "4c", 0.4653, 0.25, 0.3533]], "relaxed_in": "r²SCAN", "starting_structure": "a guess, made by putting other elements into a known structure and scaling its cell"}, "values": {"mean_charges_e": {"Sc": 1.5, "Pd": -3.37, "Al": 1.31}, "charges_of_unlike_sites_e": {"Pd1": -3.54, "Pd2": -3.2, "Al1": 1.61, "Al2": 1.08, "Al3": 1.53, "Al4": 1.01}, "mean_basin_volumes_Å3": {"Sc": 11.9, "Pd": 31.4, "Al": 10.3}}, "ground_state": {"method": "r²SCAN", "program": "our DFT code", "energy_above_hull_meV_per_atom": 45, "magnetic_order": "none"}, "run_times": {"this_property": ["Our DFT code, r²SCAN single point with Bader charges (28 atoms, 192 k-points): 56 s on 16 vCPUs (Intel Xeon)."]}}